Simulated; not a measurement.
{"formula": "Y6Mg23Rh", "space_group": "Fm-3m", "property": "orbital make-up of the electronic states", "method": {"name": "r²SCAN, with Löwdin's projections of the states", "program": "our DFT code", "known_error": "In our tests on 61 crystals, our DFT code and VASP agreed within 0.05 eV on a centre and 1 point on a share nine times in ten, but another choice of orbitals often changes a share by 10 to 60% of itself, and typically moves a centre by 0.1 eV, or by 0.3 for an early metal's d and 0.7 for a metal's p."}, "notes": ["Our DFT code projects the states on free atoms' orbitals, made orthogonal by Löwdin's method, and our own script averages over energy, so counts and shares are approximate.", "A shell's centre is the mean energy of the middle 80% of its filled states, over all its element's atoms, and its marks are the means around their 10% and 90% points. Its count includes its share of the bonds, so a formally empty shell has one too.", "Energies are from the Fermi level, and states are counted down to −12 eV, or −17 for Y 4d. A shell may have gaps between its marks, so its centre is a mean and needn't be a level. Weight in a distant band can pull a mark far out, and the centre too.", "Densities of states are of both spins, and are converged to about 5%, except beside narrow peaks and in dips. Those at the Fermi level are averaged over about 0.1 eV, so beside a steep edge they take in its tail.", "The d shell of Y is wide enough to take in part of the neighbours' states, so its weight in the filled states and at the Fermi level can be too high."], "caution": "Some of these results are doubtful; see the notes after them.", "values": {"filled_shells": {"Y 4d": {"electrons_per_atom": 2.4, "centre_eV": -1.41, "lower_mark_eV": -3.3, "upper_mark_eV": -0.2}, "Rh 4d": {"electrons_per_atom": 8.4, "centre_eV": -2.91, "lower_mark_eV": -3.1, "upper_mark_eV": -2.4}}, "states_at_the_fermi_level_per_eV_per_atom": 0.72, "mean_states_per_eV_per_atom_in_ranges_from_the_fermi_level": {"−1.5 to 0 eV": 0.53, "−0.3 to 0 eV": 0.58, "0 to 0.3 eV": 0.57, "0 to 1.5 eV": 0.54}, "shares_at_the_fermi_level_percent": {"Y 4d": 46, "Rh 4d": 1, "the rest": 53}, "states_at_the_fermi_level_per_eV_per_atom_of_its_element": {"Y 4d": 1.64, "Rh 4d": 0.25}}, "structure": {"cell": {"a": 14.299}, "sites": [["Y", "24e", 0.3065, 0, 0], ["Mg", "4a", 0, 0, 0], ["Mg", "24d", 0, 0.25, 0.25], ["Mg", "32f", 0.1204, 0.1204, 0.1204], ["Mg", "32f", 0.3298, 0.3298, 0.3298], ["Rh", "4b", 0.5, 0.5, 0.5]], "relaxed_in": "r²SCAN", "starting_structure": "a guess, made by putting other elements into another crystal's structure, and relaxing or resizing it with learned potentials"}, "ground_state": {"method": "r²SCAN", "program": "our DFT code", "energy_above_hull_meV_per_atom": 0, "magnetic_order": "none"}, "notes_on_the_results": {"notes": ["Within 1.5 eV of the Fermi level the density of states, per eV and atom and averaged over about 0.1 eV, is highest (0.84) at +1.10 eV. It stays above half of that from +0.58 to +1.33 eV. Within 1.5 eV of the Fermi level it is lowest (0.41) at +1.40 eV.", "The rest of the states lies in shells that aren't named, such as most elements' outer s, or in no orbital, as between the atoms. At the Fermi level it is so large that the named shells are a poor description. Most metals' empty p shells aren't projected on, so their neighbours' counts and shares take in part of that weight."]}, "run_times": {"this_property": ["Our DFT code, r²SCAN single point with density of states (30 atoms, 5×5×5 k-mesh, 8×8×8 k-mesh for the density of states): 70 s on 16 vCPUs (Intel Xeon)."]}}